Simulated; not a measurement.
{"material": "Pm-3m LaSn₃(100) on Ibam Ba₂ZnAs₂(010)", "family": "metals on semiconductors and insulators", "design": {"substrate": "Ba2ZnAs2", "film": "LaSn3", "fit": 1}, "method": "One abrupt interface between two stoichiometric slabs in vacuum, at 0 K, with the film strained to the substrate. Indices are on the axes of each space group's standard setting. Each crystal was relaxed beforehand in r²SCAN+rVV10 in VASP. The learned potential PET-MAD ranked its faces and endings, and with D3 chose the arrangement, and but for magnetic metals and some other magnets set the film's thinning and inner displacements and each slab's far face, which DFT holds as they are. r²SCAN+rVV10 in our DFT code (PAW, 480 eV, dipole correction) relaxed up to 6 Å on each side of the interface, and the same atoms of each slab alone, for up to three pairs of endings. The values are those of the pair with the highest work of separation less the cost of its two cuts, which is the potential's less what the bare slabs gain in DFT. Band edges are those of the unstrained bulk crystals in HSE06, plus any spin–orbit shift from r²SCAN in VASP, lined up by the atoms' potentials in each slab's middle, and followed to the interface along any field there.", "check_against_measurements": {"summary": "The barriers were compared with published measurements on 249 pairs, whatever face was measured and with a pair's two barriers related by its measured gap, and were 0.45 eV off for electrons and 0.53 for holes (root mean square), with the largest misses on wide gaps. Their differences between two substrates under one metal beat predicting none, though for electrons only narrowly without the gaps of over 5 eV, but those between two metals on one substrate didn't: they were 0.44 eV off against 0.38, though 70% of those measured at 0.2 eV or more had the right sign. The works were compared with those of 62 pairs, mostly from liquid drops on ceramics or glass and then raised by 28% (the median by which the solid metals' calculated surface energies exceed their liquids' measured surface tensions), and were 0.76 J/m² too high on average, most of all on nitrides, SiC and diamond, and their differences were worse than predicting none (1.04 against 0.54 J/m²). The dipole is unchecked. Where two metals' barriers were calculated to differ by 0.65 eV or more, the measured difference was typically a third of that, so a ranking of metals is the calculation's, and may not hold in real contacts. The 25 electron barriers that were calculated at 0.6 eV or less, with 1.5 eV or more for holes, were 0.5 eV too low on average. About a fifth of the library was added after this comparison: most of its magnets, ordered alloys and semimetals, every crystal of over 24 atoms, and those with Pr, Nd or a noble gas. Eleven electron barriers with those metals, seven of them Cr's, were then 0.77 eV off, or 0.43 without Cr on BN, which was 2.2 eV too low. Three more were stopped unfinished.", "properties": {"electron barrier": {"bar": "missed, with an error in a change of substrate of 0.63 eV, against a bar of 0.40 and 1.31 for predicting no change", "least_change_taken_as_resolved": "0.65 eV"}, "hole barrier": {"bar": "missed, with an error in a change of substrate of 0.80 eV, against a bar of 0.40 and 1.71 for predicting no change", "least_change_taken_as_resolved": "0.8 eV"}}, "failed": {"a barrier's change between two metals on one substrate": "an error of 0.44 eV, against a bar of 0.40 and 0.38 for predicting no change", "work of separation": "an error in a change of 1.04 J/m², against a bar of 0.45 and 0.54 for predicting no change"}}, "known_limit": "Against measurements of liquid metals on crystals with a gap, this method's works of separation did worse than predicting no change. They are those of ideal, clean faces, and can be many times the measured ones, above all on diamond, SiC and nitrides. Our DFT code often warns that a k-mesh, which is shifted off Γ, lacks the crystal's symmetry. For 107 bulk crystals with that warning, the HSE06 gaps were within 0.1 eV of VASP's. Its effect on the slabs is untested.", "warnings": ["Nothing tests how far the two crystals would react in time, or whether this interface could be grown. Other faces, endings or oxygen contents can give very different values."], "substrate": {"formula": "Ba2ZnAs2", "space_group": "Ibam", "lattice_lengths_A": [6.881, 13.437, 6.543], "face": "(010)", "cells_in_the_ending": 1, "outer_planes_before_relaxing": "Ba₂, As₂ at 0.4 Å, Zn₂ at 1.9 Å", "on_the_relaxed_bare_face": "each element's outermost atom lies at a depth of 0.0 Å for Ba, 0.4 Å for As and 1.9 Å for Zn", "hse06_gap_eV": 1.12, "r2scan_rvv10_gap_without_spin_orbit_coupling_eV": 0.87, "spin_orbit_coupling_included": true, "bare_ionisation_energy_eV": 2.95, "bare_electron_affinity_eV": 1.84}, "film": {"formula": "LaSn3", "space_group": "Pm-3m", "lattice_lengths_A": [4.781, 4.781, 4.781], "face": "(100)", "cells_in_the_ending": 1, "outer_planes_before_relaxing": "LaSn, Sn₂ at 2.4 Å", "on_the_relaxed_bare_face": "each element's outermost atom lies at a depth of 0.0 Å for Sn and 0.2 Å for La", "note": "The lattice lengths are the unstrained crystal's, and the bare levels the strained film's.", "bare_work_function_eV": 3.32}, "fit": "2 cells of LaSn₃(100) on 1 of Ba₂ZnAs₂(010), with [01-1] along [001], in 45.0 Å² and 64 atoms; the film is strained by +1.8% and −3.2% in the plane and +0.9% along its normal", "values": {"electron_barrier_eV": 0.47, "hole_barrier_eV": 0.65, "work_of_separation_J_per_m2": 1.0, "shortest_distance_across_A": 3.29, "interface_dipole_eV": 1.02}, "standard_errors": {}, "definitions": {"electron_barrier_eV": "The substrate's conduction edge less the Fermi level.", "hole_barrier_eV": "The Fermi level less the substrate's valence edge.", "work_of_separation_J_per_m2": "The energy to part the interface into two relaxed slabs, with the film still strained.", "shortest_distance_across_A": "The shortest distance between an atom of the substrate and one of the film.", "interface_dipole_eV": "How far joining raises the film's levels against the substrate's, from where a common vacuum level puts them."}, "search": ["the learned potential PET-MAD, with D3's dispersion, relaxed 32 placings of 2 pairs of endings, and has a work of separation of 1.05 J/m² for this one", "Ba₂ZnAs₂ ends, before relaxing and in one cell of its face, in Ba₂, As₂ at 0.4 Å, Zn₂ at 1.9 Å", "LaSn₃ ends, before relaxing and in one cell of its face, in LaSn, Sn₂ at 2.4 Å"], "other_endings": ["in the same DFT with LaSn₃ ending in Sn₂, LaSn at 2.4 Å, which ranks 0.08 J/m² behind: electron barrier 0.34 eV, hole barrier 0.78 eV, dipole +2.33 eV and work of separation 0.94 J/m², with a bare work function of 4.51 eV for LaSn₃ and Sn–As nearest across (its joined cell's furthest atom, of Sn, moved 1.43 Å; less sure, for a rearranged joined cell)"], "bonding": "shortest distance across 3.29 Å (La–As, the film's atom first); contacts within 1.17 times their covalent radii and 0.7 Å of both atoms' shortest: La–As 4.4 per nm² at 3.29–3.30 Å, Sn–Ba 4.4 per nm² at 3.32 Å", "structure": {"cell_A": [[6.543, 0.0, 0.0], [0.0, 6.881, 0.0], [0.0, 0.0, 51.84]], "symbols": "Ba Ba As As Zn Zn As As Ba Ba Ba Ba As As Zn Zn As As Ba Ba Ba Ba As As Zn Zn As As Ba Ba Ba Ba As As Zn Zn As As Ba Ba Sn Sn La Sn Sn Sn La Sn Sn Sn La Sn Sn Sn La Sn Sn Sn La Sn Sn Sn La Sn", "substrate_atoms": 40, "positions_from_the_learned_potential_A": [[6.54, 5.43, 6.51], [3.27, 1.46, 6.51], [3.27, 4.83, 6.96], [6.54, 2.06, 6.96], [1.64, 3.45, 8.41], [4.91, 3.45, 8.41], [3.27, 2.05, 9.79], [6.54, 4.84, 9.79], [6.54, 1.34, 10.25], [3.27, 5.55, 10.25], [3.27, 2.1, 13.2], [0.0, 4.78, 13.2], [6.54, 1.39, 13.62], [3.27, 5.5, 13.62], [4.91, 6.88, 15.06], [1.64, 6.88, 15.06], [0.0, 5.5, 16.51], [3.27, 1.39, 16.51], [3.27, 4.78, 16.93], [6.54, 2.1, 16.93], [0.0, 5.54, 19.91], [3.27, 1.34, 19.91], [3.27, 4.83, 20.34], [6.54, 2.06, 20.34], [1.64, 3.44, 21.78], [4.91, 3.44, 21.78], [3.27, 2.06, 23.23], [0.0, 4.83, 23.23], [6.54, 1.34, 23.65], [3.27, 5.54, 23.65], [3.29, 2.08, 26.59], [0.02, 4.8, 26.59], [0.02, 1.37, 27.05], [3.29, 5.53, 27.04], [4.93, 0.01, 28.5], [1.65, 0.01, 28.5], [0.02, 5.51, 29.97], [3.29, 1.37, 29.98], [3.29, 4.77, 30.22], [0.02, 2.13, 30.23], [1.68, 3.43, 45.33], [4.95, 3.45, 45.33], [0.04, 5.16, 42.65], [0.04, 1.72, 43.2], [1.68, 3.43, 40.38], [4.94, 3.44, 40.38], [0.04, 5.15, 37.97], [0.04, 1.71, 37.97], [1.68, 3.44, 35.59], [4.94, 3.44, 35.59], [0.03, 5.26, 33.2], [0.03, 1.77, 33.56], [4.95, 6.87, 45.33], [1.68, 0.01, 45.33], [3.31, 1.72, 42.65], [3.31, 5.16, 43.2], [4.95, 6.87, 40.38], [1.67, 6.88, 40.38], [3.31, 1.71, 37.97], [3.31, 5.16, 37.97], [4.95, 0.0, 35.61], [1.67, 6.88, 35.62], [3.3, 1.62, 33.2], [3.3, 5.09, 33.55]], "relaxed_positions_A": [[6.54, 5.43, 6.51], [3.27, 1.46, 6.51], [3.27, 4.83, 6.96], [6.54, 2.06, 6.96], [1.64, 3.45, 8.41], [4.91, 3.45, 8.41], [3.27, 2.05, 9.79], [6.54, 4.84, 9.79], [6.54, 1.34, 10.25], [3.27, 5.55, 10.25], [3.27, 2.1, 13.2], [0.0, 4.78, 13.2], [6.54, 1.39, 13.62], [3.27, 5.5, 13.62], [4.91, 6.88, 15.06], [1.64, 6.88, 15.06], [0.0, 5.5, 16.51], [3.27, 1.39, 16.51], [3.27, 4.78, 16.93], [6.54, 2.1, 16.93], [0.0, 5.54, 19.91], [3.27, 1.34, 19.91], [3.27, 4.83, 20.34], [6.54, 2.06, 20.34], [1.64, 3.44, 21.78], [4.91, 3.44, 21.78], [3.27, 2.06, 23.23], [0.0, 4.83, 23.23], [6.54, 1.34, 23.65], [3.27, 5.54, 23.65], [3.29, 2.08, 26.63], [0.01, 4.8, 26.63], [0.02, 1.36, 27.02], [3.29, 5.53, 27.02], [4.92, 0.0, 28.51], [1.65, 0.0, 28.51], [0.02, 5.51, 29.99], [3.29, 1.38, 29.99], [3.29, 4.78, 30.22], [0.02, 2.1, 30.23], [1.67, 3.44, 45.5], [4.94, 3.45, 45.5], [0.03, 5.16, 42.82], [0.03, 1.72, 43.37], [1.67, 3.44, 40.56], [4.93, 3.44, 40.56], [0.03, 5.16, 38.14], [0.03, 1.72, 38.14], [1.66, 3.44, 35.68], [4.93, 3.44, 35.68], [0.03, 5.25, 33.28], [0.03, 1.82, 33.53], [4.94, 6.88, 45.5], [1.67, 0.01, 45.5], [3.3, 1.72, 42.82], [3.3, 5.16, 43.37], [4.94, 6.88, 40.56], [1.66, 6.88, 40.56], [3.3, 1.72, 38.14], [3.3, 5.16, 38.14], [4.94, -0.0, 35.7], [1.66, 6.88, 35.7], [3.3, 1.62, 33.27], [3.3, 5.05, 33.53]], "largest_force_eV_per_A": 0.018}, "run_times": ["structure search with the learned potential PET-MAD and D3 (64 atoms): 81 s on 16 vCPUs (AMD EPYC).", "r²SCAN+rVV10 potentials and edges of a bulk crystal in our DFT code (10 atoms): 11 s on 16 vCPUs (AMD EPYC).", "HSE06 band edges of a bulk crystal in our DFT code (10 atoms): 13 s on 16 vCPUs (AMD EPYC).", "r²SCAN+rVV10 relaxation of a slab in our DFT code, 5 runs (24 to 64 atoms): 36 to 336 s each on 16 vCPUs (AMD EPYC, Intel Xeon).", "r²SCAN+rVV10 single point of a slab in our DFT code, 5 runs (24 to 64 atoms): 25 to 243 s each on 16 vCPUs (Intel Xeon)."]}